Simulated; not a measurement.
{"series": "Pairs of Ge on a site of Ga with a defect on a site of Ga in wurtzite GaN, at the charge 0", "what_changes": "the partner", "about": "These values are gathered from the members' own records, and the series may have further members that aren't given here. A pair of members is compared in the methods that have both. The methods disagree on it if two put it in opposite orders, each by more than any stated margin, and it's otherwise too close to tell if one is within that margin. Signs are counted likewise. A percentage is null where the mean size is within the margin. Agreement between methods doesn't show that they're right.", "quantities": [{"quantity": "the relaxation volume, in Å³", "methods_and_checks": ["Plane-wave PAW DFT, from supercells' stresses, with each method on its own lattice. Against measurements, and as a share of their mean size, HSE06 missed the volumes of 12 dopants in Si, Ge, GaAs and diamond by 20% on average, the pressure shifts of 16 levels in Si, Ge, GaAs and InP by 19%, and the traceless dipoles of 6 defects in Si and diamond by 26%, with every clear sign right. Most of those levels' shifts are largely the band's own. No other host was checked, and so no oxide or nitride."], "members": [{"member": "Be on a site of Ga", "HSE06": -8.4, "DD-r²SCAN": -8.0, "r²SCAN": -8.2}, {"member": "Ca on a site of Ga", "HSE06": 9.7, "DD-r²SCAN": 9.7, "r²SCAN": 9.9, "HSEsol": 9.4}, {"member": "Cd on a site of Ga", "HSE06": 7.0, "DD-r²SCAN": 7.1, "r²SCAN": 7.3, "HSEsol": 6.8}, {"member": "Fe on a site of Ga", "HSE06": 1.5, "DD-r²SCAN": 1.7, "r²SCAN": 1.8}, {"member": "Li on a site of Ga", "HSE06": 1.0, "DD-r²SCAN": 1.0, "r²SCAN": 0.5, "HSEsol": 0.8}, {"member": "Mg on a site of Ga", "HSE06": 1.5, "DD-r²SCAN": 1.5, "r²SCAN": 1.7}, {"member": "Mn on a site of Ga", "HSE06": 2.9, "DD-r²SCAN": 3.0, "r²SCAN": 2.7}, {"member": "Zn on a site of Ga", "HSE06": 0.4, "DD-r²SCAN": 0.4, "r²SCAN": 0.4}, {"member": "a vacancy of Ga", "HSE06": 1.6, "DD-r²SCAN": 1.4, "r²SCAN": 0.8}], "agreement": {"margin": 0.7, "all methods": {"on_each_member's_sign": {"agree": 7, "disagree": 0, "too_close_to_tell": 2}, "on_each_pair's_order": {"agree": 28, "disagree": 0, "too_close_to_tell": 8}}, "DD-r²SCAN against HSE06": {"on_each_member's_sign": {"agree": 8, "disagree": 0, "too_close_to_tell": 1}, "on_each_pair's_order": {"agree": 29, "disagree": 0, "too_close_to_tell": 7}, "mean_difference": 0.0667, "mean_absolute_difference_as_percent_of_the_mean_size": 2.9, "mean_absolute_difference_in_changes_between_members_as_percent_of_their_mean_size": 3.4}, "r²SCAN against HSE06": {"on_each_member's_sign": {"agree": 7, "disagree": 0, "too_close_to_tell": 2}, "on_each_pair's_order": {"agree": 28, "disagree": 0, "too_close_to_tell": 8}, "mean_difference": -0.0333, "mean_absolute_difference_as_percent_of_the_mean_size": 7.9, "mean_absolute_difference_in_changes_between_members_as_percent_of_their_mean_size": 8.1}, "HSEsol against HSE06": {"on_each_member's_sign": {"agree": 3, "disagree": 0}, "on_each_pair's_order": {"agree": 3, "disagree": 0}, "mean_difference": -0.233, "mean_absolute_difference_as_percent_of_the_mean_size": 4.0, "mean_absolute_difference_in_changes_between_members_as_percent_of_their_mean_size": 1.1}}}]}